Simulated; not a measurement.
{"formula": "La2MnGe3", "space_group": "Pmm2", "property": "magnetocrystalline anisotropy and orbital moments", "method": {"name": "r²SCAN with spin–orbit coupling, in the projected form, by second variation, summed by tetrahedra", "program": "dft", "known_error": "On 20 ferromagnetic metals in our tests, given their measured structures and orders, it had the measured easy direction for 16 and the anisotropy constant within a factor of two for 10, but another order can reverse its sign. r²SCAN has no unique form for spins that can tilt. On 60 random magnets with small cells, in the DFT code but with smearing, older PAW data and coarser k-meshes, the spin–orbit part in its multicollinear form, which we trust less, differed from the projected form's by a median of 21%, and had the other sign for 6. In the projected form, second variation came within 10% of self-consistent runs for 56 of the 58 of those that had both."}, "notes": ["The anisotropy is for 0 K, and includes the dipolar energy. We haven't tested the orbital moments against measurements.", "An element's sites are numbered as they come in the structure.", "The remaining notes are on the crystal's structure and ground state.", "r²SCAN can give a metal moments that are too large, or that the real one lacks, and can choose the wrong order."], "caution": "Some of these results are doubtful; see the notes after them.", "values": {"anisotropy_constant_MJ_per_m3": 0.099, "anisotropy_energy_meV_per_magnetic_atom": 0.088, "easy_axis": "a", "hard_axis": "c", "direction_is_clear_of_the_k_point_error": false, "spin_magnetisation_T": 0.28, "orbital_moments_μB": {"spins along a": {"La1": -0.006, "La2": -0.017, "Mn": 0.015}, "spins along b": {"La1": -0.006, "La2": -0.006, "Mn": 0.003}}}, "structure": {"cell": {"a": 4.38, "b": 4.387, "c": 7.408}, "sites": [["La", "1a", 0, 0, 0], ["La", "1b", 0, 0.5, 0.5151], ["Mn", "1c", 0.5, 0, 0.3362], ["Ge", "1c", 0.5, 0, 0.6694], ["Ge", "1d", 0.5, 0.5, 0.1826], ["Ge", "1d", 0.5, 0.5, 0.8435]], "relaxed_in": "r²SCAN", "starting_structure": "a guess, made by putting other elements into a known structure and scaling its cell"}, "ground_state": {"method": "r²SCAN", "program": "dft", "energy_above_hull_meV_per_atom": 68, "magnetic_order": "ferromagnetic"}, "notes_on_the_results": {"notes": ["Spin–orbit coupling is added to the collinear state by second variation. In r²SCAN the spin moments within atomic spheres are La2 −0.11, Mn 3.68, Ge1 −0.04, Ge2 −0.06 μB.", "The easiest direction comes out as a. Spins along b cost 0.088 meV per magnetic atom more, and along c, the hardest, 0.575. The barrier between the first two is K = 0.099 MJ/m³, to within about 0.058 from the k-points and how they are summed. K is too near its error, so which direction is easier isn't settled.", "In meV per magnetic atom, the energy along b less that along a is made of +0.121 from spin–orbit coupling in second variation with smearing, −0.029 from removing the smearing and −0.004 from the dipolar fields between the atoms (without a sample's shape). Half the change in each element's spin–orbit energy is La +0.014, Mn +0.136, Ge −0.030. That splits what two elements cause together equally between them, and would add up to the first part if second order were exact.", "Orbital moments are means over a site's atoms, projected on orthogonalised (Löwdin) atomic orbitals, in second variation, and positive where parallel to the atom's spin.", "The anisotropy field 2|K|/M would be 0.87 T and the hardness 1.24, but no field, magnetic hardness or energy product is given as a value, since K's sign isn't settled.", "The dipolar part is summed over the spin density of the run without spin–orbit coupling. It leaves out each atom's field on itself, taking an atom to be all the points that lie nearest to it. With touching spheres as the atoms, it would be −0.011 meV per magnetic atom, in place of −0.004.", "In its projected form, r²SCAN sees the spin density only along the direction that is being tested, so a tilt of the spins away from that direction has no exchange field.", "The finest k-mesh has 3,240 points. The directions' energies are summed on it by tetrahedra, which have no smearing but converge more slowly with the k-mesh. The density, the spin and orbital moments and the elements' shares have a Gaussian smearing of 0.1 eV. The PAW data and the cutoff, of 528 eV, are the defaults of the DFT code."]}, "run_times": {"this_property": ["r²SCAN single point (6 atoms, 405 k-points, spin-polarised): 42 s on 4 vCPUs (Intel Xeon).", "NumPy and SciPy, dipolar sum over the spin density: 4 s on 4 vCPUs (Intel Xeon).", "r²SCAN single point with force-theorem magnetic anisotropy, continued from the converged state (6 atoms, 405 k-points, 3,240-point k-mesh for the non-self-consistent bands, spin-polarised): 6.6 min on 4 vCPUs (Intel Xeon).", "Together these used 29 vCPU-minutes."]}}